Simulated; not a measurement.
{"material": "amorphous Ge₂₂Si₁₀S₆₈", "family": "chalcogenide glasses", "design": {"Ge": 22, "As": 0, "Sb": 0, "Si": 10, "Ga": 0, "chalcogens": {"S": 100}}, "nominal_atomic_percent": {"Ge": 22, "Si": 10, "S": 68.0}, "method": "One small cell of this glass, which a learned potential quenched from the melt. r²SCAN-D3 in the DFT code relaxed the atoms without spin, in a cell whose volume the potential had set, and HSE06 was run on the result. A gap lies between a cell's highest filled and lowest empty levels at Γ. The gap without tail states leaves about four orbitals per hundred atoms out of each band. The formation energy is from the elements' crystals, with no correction. The quench is many orders of magnitude faster than any real melt's, and the glass has no hydrogen or pores, so a deposited film may be denser or lighter. This composition may crystallise or unmix when it is really melted. In tests r²SCAN-D3 lowered the potential's resting cells by 20 to 75 meV/atom, so the potential's structures are approximate.", "check_against_measurements": "None of these values has been checked against measurements.", "atoms_in_the_cell": {"Ge": 18, "S": 55, "Si": 8}, "shows_crystalline_order": false, "formation_energy_ev_per_atom": -0.371, "r2scan_gap_ev": 0.682, "r2scan_gap_without_tail_states_ev": 2.016, "hse06_gap_ev": 1.298, "hse06_gap_without_tail_states_ev": 2.718, "relaxation": {"converged": true, "steps": 9, "energy_change_ev": -1.131, "largest_force_left_ev_per_angstrom": 0.037}, "structure_from_the_learned_potential": {"cubic_cell_side_angstrom": 13.683, "positions_angstrom": {"Ge": [[12.398, 4.185, 0.995], [3.106, 0.372, 9.233], [3.075, 2.243, 4.243], [9.511, 9.901, 12.053], [1.334, 6.897, 10.741], [8.93, 11.006, 1.723], [5.65, 11.563, 11.395], [5.535, 11.417, 1.213], [11.653, 11.777, 9.917], [4.352, 0.267, 6.029], [0.112, 1.669, 2.889], [0.667, 6.888, 1.594], [6.881, 9.959, 9.111], [3.805, 4.987, 12.08], [12.555, 8.453, 10.264], [3.976, 11.268, 3.78], [3.346, 5.532, 3.333], [9.053, 7.296, 9.307]], "S": [[4.758, 4.597, 10.076], [5.477, 4.99, 2.808], [4.997, 0.74, 8.13], [10.41, 7.903, 11.103], [7.599, 10.315, 7.201], [11.657, 10.904, 5.621], [8.434, 3.25, 3.267], [2.617, 4.28, 5.036], [12.638, 10.134, 8.801], [12.85, 13.595, 10.35], [12.834, 0.365, 6.822], [5.411, 9.854, 2.799], [0.152, 7.432, 3.694], [4.943, 11.831, 5.721], [11.19, 11.338, 12.077], [3.474, 0.317, 11.464], [4.799, 10.746, 9.524], [9.078, 5.106, 8.849], [9.878, 13.538, 5.218], [13.115, 1.036, 0.72], [6.968, 7.825, 9.848], [5.23, 1.731, 4.574], [10.699, 4.724, 5.678], [12.828, 3.833, 3.117], [7.656, 5.811, 5.61], [5.505, 0.091, 11.658], [3.256, 7.527, 9.768], [13.628, 2.741, 13.431], [8.897, 9.196, 0.4], [2.2, 0.65, 5.564], [10.367, 3.52, 0.325], [9.616, 6.206, 2.633], [0.433, 8.633, 11.849], [4.436, 3.355, 13.467], [3.651, 5.755, 8.793], [7.577, 4.847, 0.024], [1.497, 1.873, 8.866], [1.885, 12.307, 8.525], [7.475, 12.48, 0.867], [1.582, 5.034, 11.926], [4.808, 10.356, 13.063], [4.022, 12.791, 2.14], [2.327, 2.03, 2.201], [4.716, 6.644, 13.285], [8.569, 10.493, 3.875], [12.582, 6.342, 0.379], [9.951, 7.868, 7.348], [13.347, 6.627, 9.265], [10.925, 11.949, 2.15], [3.534, 7.595, 4.211], [2.094, 5.193, 1.528], [1.868, 10.583, 4.244], [10.05, 12.451, 8.492], [7.899, 11.18, 10.893], [1.858, 8.74, 1.21]], "Si": [[9.101, 4.987, 4.3], [0.338, 0.102, 8.593], [5.533, 4.96, 0.677], [8.963, 4.462, 1.599], [1.887, 8.647, 3.357], [11.169, 12.692, 6.69], [10.286, 11.714, 4.19], [9.373, 5.866, 6.873]]}}, "structure_relaxed_by_dft": {"cubic_cell_side_angstrom": 13.683, "positions_angstrom": {"Ge": [[12.353, 4.051, 0.971], [3.273, 0.294, 9.046], [3.094, 2.178, 4.137], [9.558, 10.082, 12.118], [1.208, 6.948, 10.67], [9.0, 11.187, 1.806], [5.835, 11.435, 11.492], [5.554, 11.278, 1.265], [11.736, 11.952, 9.943], [4.441, 0.228, 5.859], [13.68, 1.334, 2.819], [0.516, 6.884, 1.766], [6.934, 9.958, 8.914], [3.723, 4.952, 12.022], [12.5, 8.542, 10.269], [4.008, 11.202, 3.731], [3.209, 5.476, 3.427], [9.037, 7.296, 9.269]], "S": [[4.733, 4.778, 10.018], [5.312, 4.949, 2.779], [5.143, 0.686, 7.966], [10.334, 8.074, 11.128], [7.784, 10.463, 7.146], [11.694, 11.135, 5.655], [8.5, 3.164, 3.223], [2.718, 4.159, 5.138], [12.442, 10.152, 8.791], [13.176, 13.534, 10.445], [12.854, 0.579, 6.92], [5.375, 9.671, 2.782], [13.647, 7.608, 3.829], [5.116, 11.819, 5.551], [11.314, 11.404, 12.085], [3.624, 0.116, 11.291], [4.942, 10.699, 9.604], [9.101, 5.101, 9.031], [9.78, 0.039, 5.382], [13.137, 0.997, 0.56], [7.02, 7.922, 9.866], [5.286, 1.678, 4.423], [10.745, 4.628, 5.754], [12.617, 3.457, 3.045], [7.662, 5.604, 5.744], [5.632, 13.657, 11.632], [3.011, 7.561, 9.499], [13.602, 2.771, 13.306], [9.203, 9.334, 0.475], [2.293, 0.567, 5.494], [10.29, 3.71, 0.14], [9.58, 6.174, 2.741], [0.366, 8.727, 11.816], [4.388, 3.329, 13.362], [3.359, 5.663, 8.767], [7.461, 4.946, 0.119], [1.674, 1.875, 8.948], [1.965, 12.32, 8.284], [7.423, 12.51, 0.979], [1.508, 5.06, 11.771], [5.068, 10.154, 13.073], [3.955, 12.623, 1.99], [2.246, 1.94, 2.175], [4.591, 6.611, 13.23], [8.661, 10.534, 3.897], [12.537, 6.284, 0.468], [9.994, 7.77, 7.356], [13.09, 6.649, 9.324], [10.836, 12.358, 2.262], [3.395, 7.508, 4.341], [1.875, 5.144, 1.704], [1.951, 10.557, 4.358], [10.126, 12.706, 8.613], [8.075, 11.256, 10.897], [1.75, 8.714, 1.32]], "Si": [[9.113, 4.858, 4.349], [0.474, 0.16, 8.573], [5.395, 4.967, 0.667], [8.955, 4.477, 1.584], [1.799, 8.638, 3.458], [11.193, 12.916, 6.757], [10.256, 11.926, 4.294], [9.401, 5.714, 6.97]]}}, "run_times": ["a learned potential's quench at 0.5 K/ps in LAMMPS, 4 melts to a run, 4 runs (400 atoms): 4,484 to 4,574 s each on 4 vCPUs (Intel Xeon).", "a learned potential's quench of 6 small cells in LAMMPS (81 atoms): 156 s on 4 vCPUs (Intel Xeon).", "r²SCAN-D3 relaxation, 6 runs (79 to 81 atoms): 50 to 421 s each on 16 vCPUs (AMD EPYC, Intel Xeon).", "r²SCAN-D3 single point, 6 runs (79 to 81 atoms): 6 to 12 s each on 16 vCPUs (AMD EPYC, Intel Xeon).", "HSE06 single point, 6 runs (79 to 81 atoms): 27 to 36 s each on 16 vCPUs (AMD EPYC)."]}